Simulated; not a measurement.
{"property": "the segregation of a surface solute to a step, and its effect on the step's energy", "crystal": "fcc Cu", "terrace": "(111)", "step": "the B step (close-packed, with a triangular microfacet)", "guest": "Au", "series": ["Solutes at the B step (close-packed, with a triangular microfacet) on Cu(111), by the guest", "Au as a solute at steps, by the surface and its step"], "method": "Plane-wave PAW DFT in VASP 6.6.1, in r²SCAN+rVV10, PBEsol and RPBE, with the datasets Cu and Au (made for PBE), a cutoff of 400 eV and 0.3 eV of first-order Methfessel–Paxton smearing, from which the energies are extrapolated to none. In rVV10, b is 11.95. PBEsol relaxed the atoms, keeping their symmetry, until no force passed 0.020 eV/Å, with rough real-space projectors and 8 k-points in the whole zone. Each method's energy is a single point on that structure, stretched to the method's own bulk lattice, on 40 k-points in PBEsol and as dense a mesh in the others. The runs have no spin. There is no spin–orbit, zero-point or thermal term. No reconstruction was tried, though some real faces and edges have one. The slab is a (332) vicinal face of 81 atoms, about 5 layers thick with its lowest 39 atoms held, whose terraces are 11.7 Å wide. It has one guest in each 7.6 Å along the steps. The k-mesh is about 1.4 times as dense each way as our usual one. All sites share that cell and k-mesh, and the single points have a dipole correction.", "definitions": "The guest took the place of one Cu atom in the top layer: in the terrace's middle, in the step's edge, or in its foot, which is the lower terrace's first bare row. It was also added against the step, where the next row would begin, and in each sort of hollow in the terrace's middle. Those slabs have one more Cu atom, which is counted at the bulk metal's energy, as if it came from a kink. Deeper sites, kinks and pairs of guests weren't tried, and any of them may lie lower. The binding is the lowest energy in the terrace's middle less the lowest at the step, so a positive one means that the guest gathers at steps. The ratio of occupancies is the Boltzmann factor of that alone, for dilute guests in equilibrium. The change in the step's energy is for moving one guest from the terraces to each 7.6 Å of step. Distances are PBEsol's, with the edge and the terrace's plane taken at the unrelaxed sites, and neighbours' coordinates are along the step, across it towards the lower terrace, and up from the terrace. A change in the work function is from the clean slab's, is converged only to about 0.04 eV, and is left out where a run's density hadn't settled enough for that.", "known_errors": "This method missed our check against 30 observations of whether a guest gathers at steps, which asked it to beat always guessing steps. The sign of r²SCAN+rVV10's binding was right in 27 of the 29 that it was run on, and PBEsol's and RPBE's in 28 of 30, exactly as many as by that guess. Every wrong sign was that of a binding within about 0.06 eV of zero, and r²SCAN+rVV10's for Fe in Pt compared unlike magnetic states. The test is weak: only two of the observed guests stay on terraces, several were seen as rows and not as single atoms, and it doesn't test the binding's size. Those counts are for our usual k-mesh. On a denser one, r²SCAN+rVV10's binding of S on Cu(100) goes from just under zero to 0.02 eV, which makes that sign wrong too. The cell's size is the largest numerical error that we found. In PBEsol tests of guests on Cu, Mo and Ru, terraces about 1.5 times as wide moved the binding by 0.01 to 0.12 eV, which is 5 to 40% of those over 0.1 eV. From five to seven layers, that of Cu in Mo ranged from 0.30 to 0.35 eV. From five to eight, that of In in Cu fell from 0.13 to 0.09 eV, though on a denser k-mesh only from 0.11 to 0.10. Denser meshes moved four guests' bindings by at most 0.02 eV (17%), but that of S on a thinner slab of Cu(100) from 0.03 to 0.06 eV. For 40 guests on Cu and Ag that we chose for their sensitivity to the mesh, one 1.4 times as dense each way as our usual one moved the bindings by a median of 0.03 eV and by at most 0.05 eV, and those over 0.1 eV by 4 to 30%. On Al, a mesh 1.7 times as dense each way as our usual one moved them by up to 0.05 eV, which took that of Ag from 0.25 to 0.20 eV (20%). Relaxing in each method moved those of In and O on Cu, which have no spin, by under 0.01 eV (5%). In r²SCAN+rVV10 it lowered that of Mo in Cu, whose moment differs between methods, by 0.03 eV (19%). Randomly moved starts found no lower site in four cases.", "binding_to_the_step_eV": {"r²SCAN+rVV10": 0.06, "PBEsol": 0.03, "RPBE": 0.07}, "agreement": "Its sign is too close to tell in at least one method, which is within 0.05 eV of zero.", "energies_relative_to_that_in_the_terrace_eV": {"in the edge": {"r²SCAN+rVV10": -0.06, "PBEsol": -0.03, "RPBE": -0.07}, "in the foot": {"r²SCAN+rVV10": 0.27, "PBEsol": 0.23, "RPBE": 0.22}, "added against the step": {"r²SCAN+rVV10": 0.24, "PBEsol": 0.3, "RPBE": 0.12}, "added on the terrace": {"r²SCAN+rVV10": 0.87, "PBEsol": 0.95, "RPBE": 0.54}}, "lowest_at_the_step": {"r²SCAN+rVV10": "in the edge", "PBEsol": "in the edge", "RPBE": "in the edge"}, "check_of_the_k_mesh": "On the relaxations' mesh, which is about 2.1 times as coarse each way, PBEsol's binding changes by -33 meV (106%), and its energies relative to the terrace by up to 52 meV.", "log10_of_the_ratio_of_the_best_step_site's_occupancy_to_the_best_terrace_site's": {"25 °C": {"r²SCAN+rVV10": 1.0, "PBEsol": 0.5, "RPBE": 1.2}, "200 °C": {"r²SCAN+rVV10": 0.6, "PBEsol": 0.3, "RPBE": 0.7}, "400 °C": {"r²SCAN+rVV10": 0.4, "PBEsol": 0.2, "RPBE": 0.5}}, "change_in_the_step's_energy_at_this_coverage_meV_per_ang": {"r²SCAN+rVV10": -7, "PBEsol": -4, "RPBE": -9}, "clean_step_energy_from_thicker_slabs_meV_per_ang": {"r²SCAN+rVV10": 125, "PBEsol": 119, "RPBE": 84}, "sites": [{"site": 1, "place": "in the terrace", "nearest_atoms": "6 Cu of the terrace at 2.57 Å and 3 Cu beneath the surface at 2.67 to 2.68 Å", "above_the_terrace's_plane_ang": 0.16, "energy_relative_to_that_in_the_terrace_eV": {"r²SCAN+rVV10": 0.0, "PBEsol": 0.0, "RPBE": 0.0}, "neighbours_from_the_guest_ang": ["Cu 1.29 -2.22 -0.13", "Cu 2.56 0.00 -0.17", "Cu -1.29 -2.22 -0.13", "Cu -2.56 0.00 -0.17", "Cu 1.29 2.22 -0.19", "Cu -1.29 2.22 -0.19", "Cu 1.27 0.71 -2.24", "Cu -1.27 0.71 -2.24", "Cu 0.00 -1.50 -2.22"]}, {"site": 2, "place": "in the edge", "nearest_atoms": "2 Cu of the edge at 2.57 Å, 2 Cu of the foot at 2.59 Å, 1 Cu beneath the surface at 2.60 Å and 2 Cu of the terrace at 2.60 Å", "beyond_the_edge_ang": 0.01, "above_the_edge_ang": 0.03, "energy_relative_to_that_in_the_terrace_eV": {"r²SCAN+rVV10": -0.06, "PBEsol": -0.03, "RPBE": -0.07}, "neighbours_from_the_guest_ang": ["Cu 2.56 -0.09 -0.15", "Cu -2.56 -0.09 -0.15", "Cu -1.28 0.80 -2.11", "Cu 1.28 0.80 -2.11", "Cu -1.28 -2.26 -0.09", "Cu 1.28 -2.26 -0.09", "Cu 0.00 -1.46 -2.15"]}, {"site": 3, "place": "in the foot", "nearest_atoms": "2 Cu of the edge at 2.53 Å, 2 Cu of the terrace at 2.54 Å, 2 Cu of the foot at 2.57 Å and 5 Cu beneath the surface at 2.63 to 2.73 Å", "beyond_the_edge_ang": 0.85, "above_the_edge_ang": -1.93, "energy_relative_to_that_in_the_terrace_eV": {"r²SCAN+rVV10": 0.27, "PBEsol": 0.23, "RPBE": 0.22}, "neighbours_from_the_guest_ang": ["Cu 1.31 -1.03 1.91", "Cu -1.31 -1.03 1.91", "Cu 1.30 2.18 -0.13", "Cu -1.30 2.18 -0.13", "Cu 2.57 -0.05 -0.08", "Cu -2.57 -0.05 -0.08", "Cu 1.28 0.61 -2.21", "Cu -1.28 0.61 -2.21", "Cu 1.28 -2.33 -0.17", "Cu -1.28 -2.33 -0.17", "Cu 0.00 -1.58 -2.22"]}, {"site": 4, "place": "added against the step", "nearest_atoms": "1 Cu of the foot at 2.54 Å, 2 Cu of the terrace at 2.56 Å and 2 Cu of the edge at 2.58 Å", "beyond_the_edge_ang": 2.16, "above_the_edge_ang": -0.01, "energy_relative_to_that_in_the_terrace_eV": {"r²SCAN+rVV10": 0.24, "PBEsol": 0.3, "RPBE": 0.12}, "neighbours_from_the_guest_ang": ["Cu 0.00 -1.42 -2.10", "Cu -1.29 0.82 -2.05", "Cu 1.29 0.82 -2.05", "Cu -1.27 -2.24 -0.07", "Cu 1.27 -2.24 -0.07"]}, {"site": 5, "place": "added on the terrace, in an fcc hollow", "nearest_atoms": "3 Cu of the terrace at 2.49 to 2.50 Å", "above_the_terrace's_plane_ang": 1.95, "energy_relative_to_that_in_the_terrace_eV": {"r²SCAN+rVV10": 0.87, "PBEsol": 0.95, "RPBE": 0.54}, "neighbours_from_the_guest_ang": ["Cu 0.00 -1.49 -1.99", "Cu 1.30 0.76 -1.99", "Cu -1.30 0.76 -1.99"]}, {"site": 6, "place": "added on the terrace, in an hcp hollow", "nearest_atoms": "3 Cu of the terrace at 2.49 to 2.50 Å", "above_the_terrace's_plane_ang": 1.96, "energy_above_this_place's_lowest_in_the_relaxations_eV": {"PBEsol": 0.0}}], "clean_slab_in_PBEsol": {"work_function_eV": 4.75, "atom_of_the_terrace": {"neighbours_within_3.0_ang": 9, "filled_d_states'_centre_relative_to_the_Fermi_level_eV": -2.59}, "atom_of_the_foot": {"neighbours_within_3.0_ang": 11, "filled_d_states'_centre_relative_to_the_Fermi_level_eV": -2.82}, "atom_of_the_edge": {"neighbours_within_3.0_ang": 7, "filled_d_states'_centre_relative_to_the_Fermi_level_eV": -2.44}}, "bulk_lattices_ang": {"r²SCAN+rVV10": {"a": 3.571}, "PBEsol": {"a": 3.57}, "RPBE": {"a": 3.677}}, "run_times": ["r²SCAN+rVV10 fit of a bulk lattice, in VASP (1 atoms): 269 s on 16 vCPUs (AMD EPYC).", "PBEsol fit of a bulk lattice, in VASP (1 atoms): 50 s on 16 vCPUs (AMD EPYC).", "RPBE fit of a bulk lattice, in VASP (1 atoms): 55 s on 16 vCPUs (AMD EPYC).", "PBEsol relaxation of a slab, in VASP (27 atoms): 444 s on 16 vCPUs (AMD EPYC).", "PBEsol relaxation of a slab, in VASP, 6 runs (81 to 82 atoms): 727 to 1,899 s each on 32 vCPUs (AMD EPYC).", "PBEsol single point of a slab, in VASP, 6 runs (81 to 82 atoms): 1,175 to 1,595 s each on 32 vCPUs (AMD EPYC, Intel Xeon).", "r²SCAN+rVV10 single point of a slab, in VASP, 5 runs (81 to 82 atoms): 2,396 to 3,933 s each on 32 vCPUs (AMD EPYC, Intel Xeon).", "RPBE single point of a slab, in VASP, 5 runs (81 to 82 atoms): 1,036 to 2,065 s each on 32 vCPUs (AMD EPYC, Intel Xeon)."]}